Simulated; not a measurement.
{"formula": "BaSrZnAs2", "space_group": "Cmc2_1", "property": "infrared spectrum", "method": {"name": "r²SCAN+rVV10, from the harmonic vibrations at Γ and the Born charges, with the response to a field in r²SCAN", "program": "dft", "known_error": "In our tests of r²SCAN on 200 measured infrared and Raman lines of 41 crystals, half of the frequencies were within 1.6% and nine in ten within 7%, soft ones worst, but no intensity was compared with a measurement."}, "notes": ["By symmetry, the optical modes are 5A2, seen in Raman spectra alone; and 9A1 + 4B1 + 9B2, seen in both Raman and infrared spectra.", "Only a few kinds of bond are examined in naming a mode's motion, so it may also stretch others.", "The lines are at their harmonic, transverse frequencies. Stability away from Γ wasn't calculated. Intensities are areas, averaged over directions and for a mole of the formula as it's written. A relative one has the largest as 100, and is null where symmetry forbids the line. Brackets give the direction of the field that is absorbed. Only the main shares of the kinetic energy are given."], "caution": "The crystal's structure or ground state is in some doubt; see the notes after the results.", "structure": {"cell": {"a": 4.407, "b": 17.105, "c": 7.53}, "sites": [["Ba", "4a", 0, 0.2059, 0], ["Sr", "4a", 0, 0.0292, 0.3151], ["Zn", "4a", 0, 0.4111, 0.1651], ["As", "4a", 0, 0.1594, 0.5867], ["As", "4a", 0, 0.4416, 0.5227]], "relaxed_in": "r²SCAN+rVV10", "starting_structure": "a guess, made by putting other elements into another crystal's structure, and relaxing or resizing it with learned potentials"}, "values": {"infrared_active_lines": 22, "strongest_line_cm-1": 164, "its_intensity_km_per_mol": 376, "total_intensity_km_per_mol": 1266, "highest_polar_longitudinal_frequency_cm-1": 209, "lines": [{"frequency_cm-1": 62, "symmetry": "A2", "relative_intensity": null, "raman_active": true, "kinetic_energy": "Ba 80%, As 16%"}, {"frequency_cm-1": 65, "symmetry": "A1 (∥ c)", "relative_intensity": 0, "raman_active": true, "kinetic_energy": "Ba 64%, Zn 20%"}, {"frequency_cm-1": 71, "symmetry": "B2 (∥ b)", "relative_intensity": 3, "raman_active": true, "kinetic_energy": "Zn 37%, Ba 33%, As 23%"}, {"frequency_cm-1": 73, "symmetry": "B1 (∥ a)", "relative_intensity": 1, "raman_active": true, "kinetic_energy": "Ba 59%, Sr 25%"}, {"frequency_cm-1": 74, "symmetry": "A1 (∥ c)", "relative_intensity": 3, "raman_active": true, "kinetic_energy": "Zn 50%, Ba 28%"}, {"frequency_cm-1": 82, "symmetry": "A1 (∥ c)", "relative_intensity": 7, "raman_active": true, "kinetic_energy": "Sr 38%, As 33%, Ba 22%"}, {"frequency_cm-1": 92, "symmetry": "B2 (∥ b)", "relative_intensity": 0, "raman_active": true, "kinetic_energy": "Ba 50%, Zn 46%"}, {"frequency_cm-1": 92, "symmetry": "A1 (∥ c)", "relative_intensity": 6, "raman_active": true, "kinetic_energy": "Sr 42%, Zn 33%, As 15%"}, {"frequency_cm-1": 95, "symmetry": "A2", "relative_intensity": null, "raman_active": true, "kinetic_energy": "Zn 42%, As 27%, Sr 19%"}, {"frequency_cm-1": 112, "symmetry": "B1 (∥ a)", "relative_intensity": 2, "raman_active": true, "kinetic_energy": "As 52%, Zn 30%"}, {"frequency_cm-1": 113, "symmetry": "B2 (∥ b)", "relative_intensity": 42, "raman_active": true, "kinetic_energy": "As 40%, Ba 36%, Zn 18%"}, {"frequency_cm-1": 118, "symmetry": "B2 (∥ b)", "relative_intensity": 12, "raman_active": true, "kinetic_energy": "Sr 34%, Ba 31%, As 29%"}, {"frequency_cm-1": 122, "symmetry": "A2", "relative_intensity": null, "raman_active": true, "kinetic_energy": "Sr 71%, As 19%"}, {"frequency_cm-1": 124, "symmetry": "A1 (∥ c)", "relative_intensity": 6, "raman_active": true, "kinetic_energy": "As 38%, Ba 33%, Zn 20%"}, {"frequency_cm-1": 142, "symmetry": "A1 (∥ c)", "relative_intensity": 29, "raman_active": true, "kinetic_energy": "As 75%, Sr 18%"}, {"frequency_cm-1": 144, "symmetry": "B2 (∥ b)", "relative_intensity": 4, "raman_active": true, "kinetic_energy": "As 55%, Sr 21%", "motion": "stretches Zn–As"}, {"frequency_cm-1": 144, "symmetry": "A2", "relative_intensity": null, "raman_active": true, "kinetic_energy": "As 92%"}, {"frequency_cm-1": 156, "symmetry": "B2 (∥ b)", "relative_intensity": 8, "raman_active": true, "kinetic_energy": "As 76%", "motion": "stretches Zn–As"}, {"frequency_cm-1": 156, "symmetry": "A1 (∥ c)", "relative_intensity": 20, "raman_active": true, "kinetic_energy": "As 68%, Zn 26%"}, {"frequency_cm-1": 158, "symmetry": "A1 (∥ c)", "relative_intensity": 36, "raman_active": true, "kinetic_energy": "As 53%, Sr 44%"}, {"frequency_cm-1": 164, "symmetry": "B1 (∥ a)", "relative_intensity": 100, "raman_active": true, "kinetic_energy": "As 62%, Sr 28%"}, {"frequency_cm-1": 166, "symmetry": "B2 (∥ b)", "relative_intensity": 3, "raman_active": true, "kinetic_energy": "As 55%, Zn 35%"}, {"frequency_cm-1": 173, "symmetry": "B2 (∥ b)", "relative_intensity": 35, "raman_active": true, "kinetic_energy": "As 50%, Sr 34%"}, {"frequency_cm-1": 176, "symmetry": "A2", "relative_intensity": null, "raman_active": true, "kinetic_energy": "Zn 50%, As 45%", "motion": "stretches Zn–As"}, {"frequency_cm-1": 178, "symmetry": "B1 (∥ a)", "relative_intensity": 15, "raman_active": true, "kinetic_energy": "As 43%, Zn 42%", "motion": "stretches Zn–As"}, {"frequency_cm-1": 182, "symmetry": "B2 (∥ b)", "relative_intensity": 3, "raman_active": true, "kinetic_energy": "Sr 59%, As 36%"}, {"frequency_cm-1": 191, "symmetry": "A1 (∥ c)", "relative_intensity": 2, "raman_active": true, "kinetic_energy": "As 55%, Zn 25%, Sr 19%"}]}, "ground_state": {"method": "r²SCAN+rVV10", "program": "dft", "energy_above_hull_meV_per_atom": 0, "magnetic_order": "none"}, "notes_on_the_results": {"notes": ["The Born charges, as means over directions and each element's atoms, are 2.62 for Ba, 1.99 for Sr, 1.81 for Zn and −3.21 for As. A line's dipole needn't follow from the mean Born charges, since their principal values run from 1.77 to 3.84 for Ba, from 1.32 to 2.44 for Sr and from 1.49 to 2.13 for Zn.", "The remaining notes are on the crystal's structure and ground state.", "At its size, the gap in r²SCAN+rVV10 is typically 20 to 40% too narrow, by our tests, and can be under half the real one."]}, "run_times": {"this_property": ["r²SCAN+rVV10 finite-difference Γ-point phonons with their ground state (10 atoms, 80 k-points): 93 s on 16 vCPUs (AMD EPYC).", "r²SCAN DFPT permittivity and Born charges with their ground state (10 atoms, 80 k-points, 640-point k-mesh for the density and further k-points of its own for the field's response): 2.4 min on 16 vCPUs (AMD EPYC).", "Together these used 63 vCPU-minutes."]}}